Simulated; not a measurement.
{"film": "amorphous In–Sn–Zn oxide (In:Sn:Zn = 3:1:2)", "defect": "an oxygen vacancy", "series": "Oxygen vacancies in amorphous In–Sn–Zn oxide (In:Sn:Zn = 3:1:2), from site to site", "method": "Plane-wave PAW DFT in our DFT code, at the one k-point (¼, ¼, ¼) and at the film's own fixed lattice. r²SCAN found the structures, with the middle of a smooth cutoff at 330 eV in the searches and then at 540 eV. HSE06, DD-PBE0 and HISS are single points at those structures, at 510 eV. DD-PBE0 has 1/ε∞ = 0.251 of exact exchange, by the film's calculated ε∞, and HISS is a double range-separated hybrid. An even number of electrons was relaxed without spin, and then tested for a lower magnetic state in r²SCAN, but in the hybrids only at saddles with a narrow gap. \"HSE06, relaxed\" is no single point, but has each structure converged again in HSE06. At each charge DFT relaxed starting structures about the site, and for a full shell that stayed there a learned potential proposed more. The lowest form at the site was taken, which needn't be the lowest in the cell. Where hops were searched, it then settled, step by step, into any lower minimum that it reaches with its electrons kept, either over less than 0.2 eV or, if that minimum is no hop away, by a way no higher than its lowest hop. Values are for the settled form unless they say otherwise. A vacancy lies at that O site of the perfect film which is left over when all O are matched to those by the least movement, so it can move while trapped electrons stay on some of the same metals. An ionised one often settles at another site, and its main level then includes that move. Annealing, which wasn't done, would let an ionised one find lower sites and the glass close up further about it, and so raise its levels. Where no other start held two electrons, some moved metals or an O by 1 to 3 Å to make room for them, and how fast such a form arises is unknown. A hop moves an O or H by over 1.5 Å to another site, or changes what an H is bonded to. It keeps any trapped electrons at every minimum and saddle on its way, and in r²SCAN has a barrier back of at least 0.15 eV. Its barrier is r²SCAN's highest saddle over the start, with no zero-point energy or correction for images. Where it has several, those within 0.1 eV of that one were tested too, and some lower ones, as where its prefactor is large. Its rate adds the waiting time over any of them that lengthens the wait by a quarter or more in some method. An untested one may still be the slowest. A rate is along that one way, and counts no time in any minimum but the start. A hop's end may fall further. A single hop may be undone, so these aren't the activation energies of diffusion. Climbing-image nudged elastic bands (NEBs) ran towards the likeliest neighbouring minima. A saddle was sought at each hump, and any that converged was relaxed down both sides, until saddles, or NEBs with no hump, joined the two ends, or a few rounds had run. The lowest hops found are given, with each sort of end in turn. Rates are from harmonic transition-state theory with quantum modes and no thermal expansion, times Skodje and Truhlar's tunnelling factor for a parabolic barrier. A prefactor is one saddle's rate divided by exp(−barrier/kT), so it includes the zero-point energy, which the barrier leaves out. Every method's rate has r²SCAN's prefactor, in which any other mode within 15 cm⁻¹ of zero counts as 15. The modes are the whole cell's, at the lower cutoff. Structures and charges are r²SCAN's. A metal counts as bonded to O and to H within 2.65 and 2.45 Å for In, 2.6 and 2.35 Å for Sn and 2.5 and 2.25 Å for Zn. A bond to O is broken or made if it passes that by 0.15 Å on both sides. Coordinates are in Å from the O, the vacant site, the H or the middle of two H.", "film's_making": "The film is modelled by 6 cubic and periodic cells of 145 atoms, with no surface and no hydrogen of their own. They're fully oxidised (In at +3, Sn at +4, Zn at +2), so no cation dopes them, and they have no carriers. A learned potential cooled each from a melt, at 30 K/ps from 1,900 to 700 K, at no pressure. Its cations began mixed at random, and cells so small can't show whether they would separate. r²SCAN relaxed the cells to zero pressure, though a cube keeps a shear stress, mostly of 1 to 2 GPa, and aged them: it put a vacancy (neutral, and +2) or a proton at each O, or a hydride beside each metal atom, relaxed, undid that and relaxed again, and kept forms that were over 0.04 eV lower with no O–O or metal–metal bond. A wider search can still find lower ones. A sputtered or ALD film isn't made so, and its structure may differ.", "known_errors": "A random sample of defects was repeated, across some tens of amorphous oxides of In or Sn with various other cations. At the same structures, 55 r²SCAN barriers differed in VASP by 0.04 eV (root mean square; 5% of their mean). Against the RPA at the same structures, 227 barriers differed by 14% of their mean in r²SCAN, 8% in HSE06, 7% in DD-PBE0 and 18% in HISS (root mean squares). On average r²SCAN's were 7% lower, and HISS's 7% higher. The following tests are of the same methods in amorphous In–Ga–Zn oxides, and not in this film. At 34 sites r²SCAN's search was repeated with twice the effort and another seed. Of their 50 lowest barriers, 37 stayed within 0.05 eV. The rest moved by a median of 24%, and three several-fold, mostly as the defect began in another form. At the full cutoff and with opposite finite differences, 12 hops' r²SCAN prefactors moved by 0.08 of a decade (root mean square; 20%), but the harmonic approximation itself wasn't tested. Converged again in cells eight times as large, in r²SCAN at the lower cutoff, 61 barriers moved by 0.10 eV (root mean square; 12% of their mean), and most where the defect rearranges the film widely. Nine more had saddles whose filled level lay over r²SCAN's conduction edge or within 0.3 eV of it, and at least four of those ionised. Even with their electrons kept at the defect, the nine fell by 25% on average (17% in HSE06 at those structures), and two by over 75%. ", "lab_check": "Nothing that this method gives for defects in this film has been checked against measurements. Against six measured amorphous oxides with Sn or Mg, HSE06's gaps were on average 31% too narrow, and HISS's and DD-PBE0's 12 and 15% off (root mean squares). What follows is of the same method in oxides of In, Ga and Zn alone. We found no measured barrier or rate that is known to be this defect's, so these values are unchecked. Models of films' anneals and transistors' drift that were built on like calculations have missed their tests against measurements.", "cell": {"atoms": "In30 Sn10 Zn20 O85", "side_Å": 12.29, "film's_density_g/cm³": 6.55}, "site": "cell 2, site 144 (In2SnZn), an O that was chosen at random, apart from its cell's others", "charges": [{"charge": "+2", "start": {"vacant_O_site_in_the_perfect_film": {"its_metals_(and_how_many_O_each_has)": "Zn at 1.98 Å (4 O), Sn at 2.12 Å (6 O), In at 2.16 Å (6 O), In at 2.39 Å (6 O)", "Bader_charge_e": -1.29, "electron's_potential_energy_over_the_mean_at_O_eV": -0.11}}, "search": "12 relaxations at neighbouring places, 39 NEBs and 37 saddles", "hops": [{"hop": "the vacancy moves", "saddles_on_the_way": 4, "film's_change": {"furthest_move": "O by 2.77 Å", "move_over_0.5_Å": "11 O, 3 In, 1 Sn and 4 Zn", "bonds_broken": "4 In–O, 2 Sn–O and 6 Zn–O", "bonds_made": "7 In–O and 7 Zn–O"}, "saddle": {"its_unstable_mode_moves_most": "O", "moving_O's_metals": "Sn at 1.92 Å (5 O), In at 2.10 Å (6 O)", "atoms_within_3.5_Å_of_the_moving_O_xyz": "O 0.00 0.00 0.00; Sn 1.42 -0.57 1.17; In -2.04 -0.52 -0.06; O -2.04 1.64 -0.63; O 2.60 -0.48 -0.62; In 2.02 1.23 -1.73; O -1.80 -0.67 -2.29; O 0.57 0.42 -2.91; O -2.27 -0.26 1.95; O 0.37 -1.10 2.84; O 0.43 2.82 -1.47; Zn -0.95 0.69 3.01; In -0.89 3.18 0.30; In -1.35 1.47 -2.72; O 0.94 -2.90 -1.46; In -0.13 -1.72 -2.91; O 2.05 -2.52 1.17", "imaginary_wavenumber_cm⁻¹": 32}, "end": {"metals_about_the_emptied_site": "In2Sn"}, "end_over_the_start_eV": {"r²SCAN": -0.29, "HSE06": -0.37, "DD-PBE0": -0.36, "HISS": -0.31, "HSE06, relaxed": -0.37}, "barrier_eV": {"r²SCAN": 0.58, "HSE06": 0.52, "DD-PBE0": 0.52, "HISS": 0.59}, "barrier's_range_across_methods": {"eV": 0.08, "percent_of_their_mean": 14}, "zero-point_change_eV": -0.04, "other_saddles_that_slow_it": [{"over_r²SCAN's_highest_eV": {"r²SCAN": -0.04, "HSE06": -0.06, "DD-PBE0": -0.06, "HISS": -0.13}, "imaginary_wavenumber_cm⁻¹": 54, "zero-point_change_eV": -0.01, "prefactor_THz": {"100 °C": 11.0, "250 °C": 12.0, "400 °C": 12.0}}, {"over_r²SCAN's_highest_eV": {"r²SCAN": -0.14, "HSE06": -0.17, "DD-PBE0": -0.17, "HISS": -0.28}, "imaginary_wavenumber_cm⁻¹": 79, "zero-point_change_eV": -0.02, "prefactor_THz": {"100 °C": 8.4, "250 °C": 8.5, "400 °C": 8.6}}], "rates": {"100 °C": {"prefactor_THz": 78.0, "log10_of_the_rate_per_second": {"r²SCAN": 5.6, "HSE06": 6.5, "DD-PBE0": 6.5, "HISS": 5.8}, "range_in_decades": 0.9}, "250 °C": {"prefactor_THz": 76.0, "log10_of_the_rate_per_second": {"r²SCAN": 7.7, "HSE06": 8.4, "DD-PBE0": 8.3, "HISS": 8.0}, "range_in_decades": 0.7}, "400 °C": {"prefactor_THz": 75.0, "log10_of_the_rate_per_second": {"r²SCAN": 8.9, "HSE06": 9.4, "DD-PBE0": 9.4, "HISS": 9.2}, "range_in_decades": 0.5}}, "notes": ["At the saddle, relaxing in HSE06 led to another structure, with a move of 0.7 Å, so that has no value.", "Its rates count the other saddles given too, while the barrier and the prefactor beside them are those of r²SCAN's highest alone. A height over it is from single points at both saddles, as the search left them, with spin tested only at a narrow gap."]}, {"hop": "the vacancy moves", "saddles_on_the_way": 2, "film's_change": {"furthest_move": "O by 2.51 Å", "move_over_0.5_Å": "6 O, 2 In and 1 Sn", "bonds_broken": "5 In–O, 1 Sn–O and 3 Zn–O", "bonds_made": "4 In–O and 3 Zn–O"}, "saddle": {"its_unstable_mode_moves_most": "O", "moving_O's_metals": "Sn at 1.99 Å (5 O), In at 2.14 Å (6 O)", "atoms_within_3.5_Å_of_the_moving_O_xyz": "O 0.00 0.00 0.00; Sn 1.53 0.95 -0.84; In 0.94 -1.69 0.91; O 2.29 -1.03 -0.85; Zn -0.81 -1.95 -1.70; Zn -0.88 2.38 1.04; O -2.20 1.75 -0.18; O 0.64 2.43 -1.77; O 0.00 -3.16 -0.55; In -2.17 1.13 -2.08; O 1.74 -0.51 2.67; O -2.54 -1.08 -1.80; O 0.91 2.95 1.41; O -0.60 -2.66 2.02; O 3.03 1.53 0.30; In 2.13 1.58 2.28", "imaginary_wavenumber_cm⁻¹": 111}, "end": {"metals_about_the_emptied_site": "In2SnZn"}, "end_over_the_start_eV": {"r²SCAN": 0.46, "HSE06": 0.26, "DD-PBE0": 0.26, "HISS": 0.03, "HSE06, relaxed": 0.26}, "barrier_eV": {"r²SCAN": 0.83, "HSE06": 0.67, "DD-PBE0": 0.67, "HISS": 0.57, "HSE06, relaxed": 0.66}, "barrier's_range_across_methods": {"eV": 0.26, "percent_of_their_mean": 38}, "zero-point_change_eV": 0.01, "other_saddles_that_slow_it": [{"over_r²SCAN's_highest_eV": {"r²SCAN": -0.29, "HSE06": -0.2, "DD-PBE0": -0.2, "HISS": -0.1}, "imaginary_wavenumber_cm⁻¹": 54, "zero-point_change_eV": -0.01, "prefactor_THz": {"100 °C": 11.0, "250 °C": 12.0, "400 °C": 12.0}}], "rates": {"100 °C": {"prefactor_THz": 45.0, "log10_of_the_rate_per_second": {"r²SCAN": 2.5, "HSE06": 4.6, "DD-PBE0": 4.6, "HISS": 5.9, "HSE06, relaxed": 4.7}, "range_in_decades": 3.4}, "250 °C": {"prefactor_THz": 54.0, "log10_of_the_rate_per_second": {"r²SCAN": 5.7, "HSE06": 7.3, "DD-PBE0": 7.2, "HISS": 8.1, "HSE06, relaxed": 7.3}, "range_in_decades": 2.3}, "400 °C": {"prefactor_THz": 58.0, "log10_of_the_rate_per_second": {"r²SCAN": 7.5, "HSE06": 8.7, "DD-PBE0": 8.7, "HISS": 9.2, "HSE06, relaxed": 8.7}, "range_in_decades": 1.7}}, "notes": ["Its rates count the other saddle given too, while the barrier and the prefactor beside them are those of r²SCAN's highest alone. A height over it is from single points at both saddles, as the search left them, with spin tested only at a narrow gap. Relaxed HSE06 takes HSE06's."]}, {"hop": "the vacancy moves", "saddles_on_the_way": 3, "film's_change": {"furthest_move": "O by 2.52 Å", "move_over_0.5_Å": "10 O, 2 Zn, 2 In and 1 Sn", "bonds_broken": "3 In–O, 2 Sn–O and 2 Zn–O", "bonds_made": "4 In–O, 1 Sn–O and 6 Zn–O"}, "saddle": {"its_unstable_mode_moves_most": "O", "moving_O's_metals": "Zn at 1.83 Å (3 O), In at 2.09 Å (6 O), In at 2.41 Å (6 O)", "atoms_within_3.5_Å_of_the_moving_O_xyz": "O 0.00 0.00 0.00; Zn 0.87 -1.45 0.71; In -0.55 1.95 0.52; In 1.24 0.47 -2.01; O -0.30 1.85 -1.82; Sn -1.80 -1.72 -0.88; O 0.01 -2.61 -0.67; O 2.66 -0.75 -0.92; O -2.51 1.54 -0.20; O -1.66 -0.47 -2.47; O -0.72 2.29 2.53", "imaginary_wavenumber_cm⁻¹": 117}, "end": {"metals_about_the_emptied_site": "InSnZn2"}, "end_over_the_start_eV": {"r²SCAN": -0.07, "HSE06": -0.2, "DD-PBE0": -0.2, "HISS": -0.38, "HSE06, relaxed": -0.21}, "barrier_eV": {"r²SCAN": 1.16, "HSE06": 1.08, "DD-PBE0": 1.09, "HISS": 1.05, "HSE06, relaxed": 1.08}, "barrier's_range_across_methods": {"eV": 0.12, "percent_of_their_mean": 11}, "zero-point_change_eV": 0.0, "rates": {"100 °C": {"prefactor_THz": 12.0, "log10_of_the_rate_per_second": {"r²SCAN": -2.6, "HSE06": -1.6, "DD-PBE0": -1.6, "HISS": -1.1, "HSE06, relaxed": -1.6}, "range_in_decades": 1.6}, "250 °C": {"prefactor_THz": 13.0, "log10_of_the_rate_per_second": {"r²SCAN": 1.9, "HSE06": 2.7, "DD-PBE0": 2.7, "HISS": 3.0, "HSE06, relaxed": 2.7}, "range_in_decades": 1.1}, "400 °C": {"prefactor_THz": 14.0, "log10_of_the_rate_per_second": {"r²SCAN": 4.4, "HSE06": 5.0, "DD-PBE0": 5.0, "HISS": 5.3, "HSE06, relaxed": 5.0}, "range_in_decades": 0.9}}}]}, {"charge": "0", "start": {"vacant_O_site_in_the_perfect_film": {"its_metals_(and_how_many_O_each_has)": "Zn at 1.98 Å (4 O), Sn at 2.12 Å (6 O), In at 2.16 Å (6 O), In at 2.39 Å (6 O)", "Bader_charge_e": -1.29, "electron's_potential_energy_over_the_mean_at_O_eV": -0.11}, "trapped_electrons": {"of_the_highest_filled_level": "Sn with 4 O has 16% (and gains 0.97 e), Zn with 3 O has 6% (and gains 0.13 e)", "closest_of_those_metals": "Sn–Zn at 3.01 Å, against 3.52 in the perfect film"}}, "search": "13 relaxations at neighbouring places, 12 NEBs and 9 saddles", "ionising": "It can give electrons to the conduction band. In r²SCAN the lowest such way found has its top 0.21 eV over the start. That is only an upper bound, and has no rate, since the band lies well over its true edge at this k-point.", "hops": "None with a converged saddle and its electrons trapped all the way was found within about 3.5 eV, which doesn't show that there is none.", "notes": ["The search went on past any minimum in which its electrons stayed on the same two metals, or in the same lone pair of a Sn, Sb or Ge, and counted that as its own site."]}], "note_on_the_runs": "A run of rough relaxations has up to four, with the time of all and the steps of the longest.", "run_times": ["rough r²SCAN relaxations of a search, in our DFT code, 7 runs (144 atoms): 50 to 476 s each on 4 vCPUs (AMD EPYC, Intel Xeon).", "rough r²SCAN bands, with their saddles and descents, in our DFT code, 42 runs (144 atoms): 164 to 1,884 s each on 4 vCPUs (AMD EPYC, Intel Xeon).", "rough r²SCAN bands, with their saddles and descents, in our DFT code, 9 runs (144 atoms): 19 to 51 s each on one H100.", "r²SCAN saddle search and single point, in our DFT code, 4 runs (144 atoms): 162 to 539 s each on 8 vCPUs (AMD EPYC, Intel Xeon).", "single points in HSE06, DD-PBE0, HISS, with the search for lower states, in our DFT code, 6 runs (144 atoms): 36 to 59 s each on one H100.", "HSE06 saddle search and single point, in our DFT code, 3 runs (144 atoms): 28 to 65 s each on one H100.", "r²SCAN relaxation and single point, in our DFT code, 3 runs (144 atoms): 132 to 285 s each on 8 vCPUs (AMD EPYC, Intel Xeon).", "HSE06 relaxation and single point, in our DFT code, 3 runs (144 atoms): 21 to 31 s each on one H100.", "the whole cell's rough r²SCAN force constants, by finite differences, in our DFT code, 7 runs (144 atoms): 138 to 169 s each on one H100.", "single points in r²SCAN, HSE06, DD-PBE0, HISS, with the search for lower states, in our DFT code, 5 runs (144 atoms): 37 to 74 s each on one H100."]}